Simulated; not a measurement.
{"film": "amorphous In–Ga–Zn oxide (In:Ga:Zn = 2:1:3)", "defect": "one added O", "series": "Added O atoms in amorphous In–Ga–Zn oxide (In:Ga:Zn = 2:1:3), from site to site", "method": "Plane-wave PAW DFT in our DFT code, at the one k-point (¼, ¼, ¼) and at the film's own fixed lattice. r²SCAN found the structures, with the middle of a smooth cutoff at 330 eV in the searches and then at 540 eV. HSE06, DD-PBE0 and HISS are single points at those structures, at 510 eV. DD-PBE0 has 1/ε∞ = 0.26 of exact exchange, by the film's calculated ε∞, and HISS is a double range-separated hybrid. An even number of electrons was relaxed without spin, and then tested for a lower magnetic state in r²SCAN, but in the hybrids only at a peroxide's saddles with a narrow gap. \"HSE06, relaxed\" is no single point, but has each structure converged again in HSE06. At each charge DFT relaxed starting structures about the site. Where a first round of those gave a form of the wanted sort, with an even number of electrons, a learned potential proposed more. The lowest form of that sort was taken, which needn't be the lowest in the cell. Where hops were searched, it then settled, step by step, into any lower minimum that it reaches with its charge kept, either over less than 0.2 eV or, if that minimum is no hop away, by a way no higher than its lowest hop. The film wasn't annealed about it. At −2 the added O is an oxide ion like the rest, and is taken to be the one that is left over when all O are matched to the perfect film's sites by the least movement. At 0 two O are bonded, as a peroxide. The first starts lay within about 3.5 Å of the chosen O, and were followed wherever they relaxed to. The charge −1, which has one hole within 4.2 Å of the added O, was searched from their forms. A single hole counts as trapped if two atoms have at least 0.45 of its spin in r²SCAN, by Hirshfeld's moments. r²SCAN tends to spread a hole, and to distort the film too little about it. It may find none where a hybrid would, and the hybrids' single points may bind one too weakly. That, or a missed form, would make the correlation energy U too low. So a hole was also relaxed in HSE06 directly, with the metals pushed back from one O near the defect, and the spin set there. It began from r²SCAN's lowest minimum, or from the form with no hole, and r²SCAN's starts may include its result. In \"HSE06, relaxed\", levels and comparisons between sites take the lower of the two forms, unless that hole went over 4.2 Å away. Where it's over 0.1 eV the lower, those comparisons leave out the other methods' values that involve this charge, as a film's means always do. They leave out those values in every method where HSE06's hole didn't stay at the defect, and r²SCAN's lies over 0.2 eV above one that spread or went elsewhere. A hop moves the defect by over 1.5 Å, or changes which anions are bonded to each other. It keeps its charge all the way, and in r²SCAN has a barrier back of at least 0.15 eV. Ways on which the charge leaves for a band weren't aimed at, and don't count. An oxide ion often moves by pushing on the next, so any O within 3 Å of it may make that move. But where the spare's own place moves no more than 1.5 Å, it's called a rearrangement, and isn't ranked among the ion's hops. A peroxide's paths were searched without spin, so a lower one on which its two holes part would be missed. A hop's barrier is r²SCAN's highest saddle over the start, with no zero-point energy or correction for images. Where it has several, those within 0.1 eV of that one were tested too, and some lower ones, as where its prefactor is large. So was every saddle at which a peroxide's bond is over 1.6 Å long, or shared with a third O, as the hybrids raise those. Its rate adds the waiting time over any of them that lengthens the wait by a quarter or more in some method. An untested one may still be the slowest. A rate is along that one way, and counts no time in any minimum but the start. A hop's end may fall further. A single hop may be undone, so these aren't the activation energies of diffusion. Climbing-image nudged elastic bands (NEBs) ran towards the likeliest neighbouring minima. A saddle was sought at each hump, and any that converged was relaxed down both sides, until saddles, or NEBs with no hump, joined the two ends, or a few rounds had run. The lowest hops found are given, with each sort of end in turn. Rates are from harmonic transition-state theory with quantum modes and no thermal expansion, times Skodje and Truhlar's tunnelling factor for a parabolic barrier. A prefactor is one saddle's rate divided by exp(−barrier/kT), so it includes the zero-point energy, which the barrier leaves out. Every method's rate has r²SCAN's prefactor, in which any other mode within 15 cm⁻¹ of zero counts as 15. The modes are the whole cell's, at the lower cutoff. Structures and charges are r²SCAN's. A way that was still unjoined after a few rounds of NEBs was dropped, unless those put it under every joined hop, in which case more were run. In, Ga and Zn count as bonded to O, F or N within 2.65, 2.35 and 2.5 Å, and to Cl within 0.35 more. Two anions are bonded within 2.1 Å, or 2.3 with Cl. A metal's count of O leaves out an added O₂. Its bond to O is broken or made if it passes that length by 0.15 Å on both sides.", "film's_making": "The film is modelled by 7 cubic, periodic and stoichiometric cells of 162 atoms, with no surface and no hydrogen of their own. A learned potential cooled each from a melt, at 10 K/ps from 1,900 to 700 K, at no pressure. 3 more of this film's cells were dropped for beginning to crystallise. r²SCAN relaxed the cells to zero pressure, though a cube keeps a shear stress of about 1 GPa, and aged them: it put a vacancy (neutral, and +2) or a proton at each O, or a hydride beside each metal atom, relaxed, undid that and relaxed again, and kept any form that was over 0.04 eV lower with no O–O or metal–metal bond. A wider search can still find lower ones. A sputtered or ALD film isn't made so, and its structure may differ.", "known_errors": "At 14 sites of seven such defects in two compositions, r²SCAN's search was repeated with about twice the starts and paths. Two, of F and Cl in an O's place, found lower starts and hadn't ended. Of the others' 14 lowest barriers, eight stayed within 0.05 eV, and six fell, by 3 to 23%, so a lower hop is often missed. Converged again in cells four times as large, in r²SCAN at the lower cutoff, 13 barriers moved by 0.06 eV (root mean square; 4% of their mean), and one of them by about 20%. Another, which moves 26 atoms, didn't converge there. At the same structures, 94 r²SCAN barriers, none of them O₂'s, differed in VASP by 0.05 eV (root mean square; 4% of their mean), and the oxide ion's by 9%. Against the RPA at the same structures, 131 barriers of F, Cl, N₂ and the oxide ion differed by 8% in r²SCAN, 4% in HSE06, 5% in DD-PBE0 and 14% in HISS (root mean squares, over their mean of 1.3 eV). But 31 of a peroxide were on average 5% under the RPA's in r²SCAN, and 28% over it in HSE06, 33% in DD-PBE0 and 55% in HISS. These defects' prefactors weren't tested, and nor was the harmonic approximation.", "lab_check": "We know of no measured barrier or rate that is surely this defect's, so these values are unchecked.", "cell": {"atoms": "In24 Ga12 Zn36 O90", "side_Å": 12.63, "film's_density_g/cm³": 6.06}, "site": "cell 4, site 109, an O that was chosen at random, apart from its cell's others", "charges": [{"charge": "−2", "start": {"it_is": "an oxide ion", "its_anions": [{"atom": "O", "its_metals_(and_how_many_O_each_has)": "Zn at 2.01 Å (5 O), In at 2.12 Å (6 O), In at 2.17 Å (6 O), In at 2.22 Å (6 O)", "Bader_charge_e": -1.27}]}, "search": "22 relaxations at neighbouring places, 26 NEBs and 27 saddles, some of which may be the same", "hops": [{"hop": "the spare oxide ion moves on", "the_spare's_place_moves,_whichever_O_takes_it,_by_Å": 4.06, "saddles_on_the_way": 3, "film's_change": {"furthest_move": "O by 1.82 Å", "move_over_0.5_Å": "5 O and 1 Zn", "bonds_broken": "4 In–O and 2 Zn–O", "bonds_made": "2 In–O, 2 Ga–O and 4 Zn–O"}, "saddle": {"its_unstable_mode_moves_most": "O", "moving_O's_metals": "Zn at 1.91 Å (4 O), In at 2.08 Å (6 O)", "atoms_within_3.5_Å_of_the_moving_O_xyz": "O 0.00 0.00 0.00; Zn -0.89 -1.30 -1.08; In 1.20 1.24 1.17; Ga -1.39 1.99 -0.46; O -1.86 1.66 1.31; In 0.40 -1.96 2.04; O 1.36 -0.24 2.66; O 1.75 2.51 -0.44; O -0.75 2.09 -2.22; O -2.82 -1.30 -0.78; O -1.07 -0.78 -3.05; O 3.25 0.32 0.81; O -0.51 -3.25 -0.92; In 3.16 -1.39 -0.52; O 1.96 -2.00 -2.09", "imaginary_wavenumber_cm⁻¹": 196}, "end": {"it_is": "an oxide ion", "its_anions": [{"atom": "O", "its_metals_(and_how_many_O_each_has)": "Zn at 1.91 Å (4 O), Ga at 2.05 Å (5 O), Ga at 2.05 Å (5 O), Zn at 2.09 Å (4 O)", "Bader_charge_e": -1.32}]}, "end_over_the_start_eV": {"r²SCAN": 0.76, "HSE06": 0.82, "DD-PBE0": 0.83, "HISS": 0.97, "HSE06, relaxed": 0.82}, "barrier_eV": {"r²SCAN": 1.11, "HSE06": 1.2, "DD-PBE0": 1.21, "HISS": 1.41, "HSE06, relaxed": 1.2}, "barrier's_range_across_methods": {"eV": 0.3, "percent_of_their_mean": 24}, "zero-point_change_eV": -0.07, "rates": {"100 °C": {"prefactor_THz": 45.0, "log10_of_the_rate_per_second": {"r²SCAN": -1.4, "HSE06": -2.5, "DD-PBE0": -2.7, "HISS": -5.4, "HSE06, relaxed": -2.5}, "range_in_decades": 4.0}, "250 °C": {"prefactor_THz": 33.0, "log10_of_the_rate_per_second": {"r²SCAN": 2.8, "HSE06": 2.0, "DD-PBE0": 1.9, "HISS": 0.0, "HSE06, relaxed": 2.0}, "range_in_decades": 2.9}, "400 °C": {"prefactor_THz": 28.0, "log10_of_the_rate_per_second": {"r²SCAN": 5.1, "HSE06": 4.5, "DD-PBE0": 4.4, "HISS": 2.9, "HSE06, relaxed": 4.5}, "range_in_decades": 2.2}}}, {"hop": "the spare oxide ion moves on", "the_spare's_place_moves,_whichever_O_takes_it,_by_Å": 2.71, "saddles_on_the_way": 3, "film's_change": {"furthest_move": "O by 2.71 Å", "move_over_0.5_Å": "5 O and 2 Zn", "bonds_broken": "2 In–O, 1 Ga–O and 2 Zn–O", "bonds_made": "1 In–O, 1 Ga–O and 4 Zn–O"}, "saddle": {"its_unstable_mode_moves_most": "O", "moving_O's_metals": "Zn at 1.91 Å (5 O), In at 1.97 Å (6 O)", "atoms_within_3.5_Å_of_the_moving_O_xyz": "O 0.00 0.00 0.00; Zn -0.18 -0.02 -1.90; In 1.29 -0.99 1.12; O 0.50 1.95 -1.63; O -0.38 0.02 2.73; In 1.73 2.26 -0.01; O 2.02 1.06 1.76; Ga -2.08 0.01 2.01; O 0.27 -2.07 -2.01; O -2.63 1.26 0.73; O -2.18 -0.01 -2.11; O 0.34 -2.93 1.24; Ga 0.36 1.77 2.76; Zn -0.38 -3.25 -0.56; Ga -2.89 1.31 -1.14; O 2.97 -1.77 -0.30", "imaginary_wavenumber_cm⁻¹": 133}, "end": {"it_is": "an oxide ion", "its_anions": [{"atom": "O", "its_metals_(and_how_many_O_each_has)": "Ga at 2.01 Å (5 O), Zn at 2.07 Å (4 O), In at 2.13 Å (6 O), Zn at 2.18 Å (5 O)", "Bader_charge_e": -1.29}]}, "end_over_the_start_eV": {"r²SCAN": 0.74, "HSE06": 0.74, "DD-PBE0": 0.75, "HISS": 0.85, "HSE06, relaxed": 0.68}, "barrier_eV": {"r²SCAN": 1.56, "HSE06": 1.63, "DD-PBE0": 1.65, "HISS": 1.87, "HSE06, relaxed": 1.63}, "barrier's_range_across_methods": {"eV": 0.31, "percent_of_their_mean": 19}, "zero-point_change_eV": -0.04, "rates": {"100 °C": {"prefactor_THz": 11.0, "log10_of_the_rate_per_second": {"HSE06": -9.1, "DD-PBE0": -9.3, "HISS": -12.3, "HSE06, relaxed": -9.0}, "range_in_decades": 3.3}, "250 °C": {"prefactor_THz": 8.5, "log10_of_the_rate_per_second": {"HSE06": -2.8, "DD-PBE0": -3.0, "HISS": -5.1, "HSE06, relaxed": -2.8}, "range_in_decades": 2.3}, "400 °C": {"prefactor_THz": 7.8, "log10_of_the_rate_per_second": {"HSE06": 0.7, "DD-PBE0": 0.5, "HISS": -1.1, "HSE06, relaxed": 0.7}, "range_in_decades": 1.8}}, "notes": ["At the saddle, in r²SCAN, the highest filled level lies over the conduction edge or within 0.3 eV of it, so in a larger cell the band may take its electrons."]}], "barriers_of_the_other_hops_that_were_found,_in_r²SCAN_at_the_lower_cutoff_eV": [1.9, 2.18], "notes": ["In r²SCAN, HSE06 and relaxed HSE06, another charge's lowest form lies under the top of every hop that was found, so it may sooner change its charge. Doing so in place may take more."]}, {"charge": "0", "start": {"it_is": "a peroxide ion", "bonds": ["O–O at 1.478 Å"], "its_anions": [{"atom": "O", "its_metals_(and_how_many_O_each_has)": "Zn at 1.98 Å (4 O), Zn at 2.06 Å (4 O), Zn at 2.07 Å (4 O)", "Bader_charge_e": -0.73}, {"atom": "O", "its_metals_(and_how_many_O_each_has)": "Zn at 1.92 Å (4 O), In at 2.20 Å (6 O)", "Bader_charge_e": -0.68}]}, "search": "36 relaxations at neighbouring places, 30 NEBs and 37 saddles, some of which may be the same", "hops": [{"hop": "the O–O bond passes to another pair of O", "saddles_on_the_way": 4, "film's_change": {"furthest_move": "O by 1.80 Å", "move_over_0.5_Å": "4 O and 2 Zn", "bonds_broken": "1 In–O and 4 Zn–O", "bonds_made": "1 In–O and 6 Zn–O"}, "saddle": {"its_unstable_mode_moves_most": "O", "bonds": ["O–O at 1.917 Å", "O–O at 1.902 Å"], "its_anions": [{"atom": "O", "its_metals_(and_how_many_O_each_has)": "Zn at 1.90 Å (4 O), Zn at 1.92 Å (4 O), Zn at 2.06 Å (5 O)", "Bader_charge_e": -1.02}, {"atom": "O", "its_metals_(and_how_many_O_each_has)": "Ga at 2.01 Å (5 O), In at 2.11 Å (6 O), In at 2.16 Å (6 O)", "Bader_charge_e": -1.04}, {"atom": "O", "its_metals_(and_how_many_O_each_has)": "Zn at 2.08 Å (5 O), In at 2.18 Å (6 O), Zn at 2.22 Å (4 O)", "Bader_charge_e": -0.67}], "moving_O's_metals": "Zn at 2.08 Å (5 O), In at 2.18 Å (6 O), Zn at 2.22 Å (4 O)", "atoms_within_3.5_Å_of_the_moving_O_xyz": "O 0.00 0.00 0.00; O 0.27 -0.76 1.72; O 0.20 0.50 -1.84; Zn 1.71 -0.63 -1.01; In 1.12 1.20 1.44; Zn -0.66 -1.90 -0.95; O 0.90 -2.58 -0.16; O -2.41 -1.20 -0.91; O 2.83 0.56 0.07; Zn -0.35 2.35 -1.84; Ga 1.24 -2.52 1.72; Zn -0.53 -0.46 -3.30; O -0.55 2.30 2.42", "imaginary_wavenumber_cm⁻¹": 280}, "end": {"it_is": "a peroxide ion", "bonds": ["O–O at 1.489 Å"], "its_anions": [{"atom": "O", "its_metals_(and_how_many_O_each_has)": "Ga at 2.05 Å (5 O), In at 2.12 Å (6 O), In at 2.32 Å (6 O)", "Bader_charge_e": -0.77}, {"atom": "O", "its_metals_(and_how_many_O_each_has)": "In at 2.09 Å (6 O), Zn at 2.19 Å (5 O)", "Bader_charge_e": -0.65}]}, "end_over_the_start_eV": {"r²SCAN": 0.69, "HSE06": 0.72, "DD-PBE0": 0.72, "HISS": 0.75, "HSE06, relaxed": 0.71}, "barrier_eV": {"r²SCAN": 1.23, "HSE06": 1.7, "DD-PBE0": 1.74, "HISS": 2.07, "HSE06, relaxed": 1.7}, "barrier's_range_across_methods": {"eV": 0.84, "percent_of_their_mean": 50}, "zero-point_change_eV": -0.06, "rates": {"100 °C": {"prefactor_THz": 33.0, "log10_of_the_rate_per_second": {"r²SCAN": -3.1, "HSE06": -9.4, "DD-PBE0": -9.9, "HISS": -14.4, "HSE06, relaxed": -9.4}, "range_in_decades": 11.3}, "250 °C": {"prefactor_THz": 26.0, "log10_of_the_rate_per_second": {"r²SCAN": 1.6, "HSE06": -3.0, "DD-PBE0": -3.3, "HISS": -6.5, "HSE06, relaxed": -2.9}, "range_in_decades": 8.1}, "400 °C": {"prefactor_THz": 23.0, "log10_of_the_rate_per_second": {"r²SCAN": 4.1, "HSE06": 0.6, "DD-PBE0": 0.4, "HISS": -2.1, "HSE06, relaxed": 0.7}, "range_in_decades": 6.3}}}], "barriers_of_the_other_hops_that_were_found,_in_r²SCAN_at_the_lower_cutoff_eV": [1.56, 1.89, 2.04], "notes": ["While its hops were searched, it settled 0.09 eV under the first search's lowest form, in r²SCAN, and they start from there.", "In r²SCAN, HSE06, DD-PBE0, HISS and relaxed HSE06, another charge's lowest form lies under the top of every hop that was found, so it may sooner change its charge in a film that has free electrons. Doing so in place may take more."]}], "note_on_the_runs": "A run of rough relaxations has up to four, with the time of all and the steps of the longest.", "run_times": ["rough r²SCAN relaxations of a search, in our DFT code, 15 runs (163 atoms): 383 to 1,192 s each on 4 vCPUs (AMD EPYC, AMD EPYC 9755, Intel Xeon).", "rough r²SCAN bands, with their saddles and descents, in our DFT code, 56 runs (163 atoms): 217 to 3,090 s each on 4 vCPUs (AMD EPYC, AMD EPYC 9755, Intel Xeon).", "r²SCAN saddle search and single point, in our DFT code, 3 runs (163 atoms): 292 to 346 s each on 8 vCPUs (AMD EPYC, AMD EPYC 9755, Intel Xeon).", "single points in HSE06, DD-PBE0, HISS, with the search for lower states, in our DFT code, 6 runs (163 atoms): 37 to 39 s each on one H100.", "HSE06 saddle search and single point, in our DFT code, 3 runs (163 atoms): 27 to 28 s each on one H100.", "r²SCAN relaxation and single point, in our DFT code, 3 runs (163 atoms): 179 to 244 s each on 8 vCPUs (AMD EPYC, AMD EPYC 9755, Intel Xeon).", "HSE06 relaxation and single point, in our DFT code, 3 runs (163 atoms): 21 to 22 s each on one H100.", "the whole cell's rough r²SCAN force constants, by finite differences, in our DFT code, 5 runs (163 atoms): 161 to 186 s each on one H100."]}